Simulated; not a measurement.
{"property": "nucleation of a metal on a surface: a small cluster, flat against heaped", "metal": "W", "atoms": 3, "substrate": "bare IrO₂(110)", "series": ["W clusters on bare IrO₂(110), by the number of atoms", "Clusters of 3 atoms on bare IrO₂(110), by the metal", "Clusters of 3 W atoms, by the substrate"], "slab": "The slab was cut from the bulk crystal, with 3 trilayers. The lowest is held at the bulk's places. Its cell has 108 atoms. This thin slab shears by about 0.2 Å across its rows, which a thick one may not.", "method": "Plane-wave PAW DFT, with a dipole correction, a 3×3 k-mesh and 0.15 eV of Gaussian smearing, from which the energies are extrapolated to none. r²SCAN+rVV10 (cutoff 570 eV) chose the structures. RPBE (510 eV) and PBEsol (510 eV) relaxed those again wherever they give a value, with no wider search. All are on r²SCAN+rVV10's lattice. In the DFT code each final energy had a search for lower electronic states with collinear spins, which doesn't try every magnetic order. There is no spin–orbit, zero-point or thermal term, and no vibrations were calculated. The free atom is in each method's lowest state, which needn't be the real atom's.", "search": "The learned potentials PET-MAD-S v1.6.0 and PET-OMat-S v1.0.0 (with D3) and a third one relaxed 370 random, grown and altered starts, and any that split or came within 4.3 Å of its periodic image was dropped. r²SCAN+rVV10 at 450 eV on a 2×2 k-mesh shifted off Γ began to relax 17 of their low structures, and went on with 7, of which 4 had the full settings. A potential also chose some of the relaxations' steps, but every structure here ends on DFT's own forces (at most 0.06 eV/Å, or 0.08 in the other relaxed methods).", "definitions": "A cluster is heaped if an atom sits on top of others, or stands over 1.2 Å above one and clearly further from the slab, so an upright one counts. Any other is called flat, and can be tilted, puckered or even three-dimensional. Either may be a saddle. One under which a bond of the slab has parted counts apart, as reacted. Reactions, alloying and defects weren't searched for. But for their difference, the energies are of the lower of flat and heaped, and a positive binding is a gain.", "known_errors": "This method missed our own marks against measurements. In r²SCAN+rVV10, dimers' binding on metals had a median error of 47% (0.09 eV; always guessing the measured median gives 34%), too strong in 6 of 14, with the right sign in 10 of 11 changes over 0.1 eV. Lone atoms' binding, nearly all on metals, had a median error of 26% (0.53 eV; always guessing the measured median gives 15%), too strong in 21 of 26, with the right sign in 48 of 62 changes over 0.1 eV. Whether the flat cluster of six is the lower gave the observed wetting in 50 of 59 pairs, and wrongly said 'wets' in 9 and 'does not wet' in 0, while guessing that metals alone are wetted gets 50. No nitride, silica or passivated face was among these. A search of twice the effort from another seed, on 25 random pairs of this sort, ended over 0.1 eV lower for 8 of 129 structures and as much higher for 1 (by at most 1.2 eV, or 11% of that one's binding against free atoms). It found 6 forms that the first hadn't, and missed 3. With a denser mesh (and a metal one layer thicker) or a wider sheet, the binding per atom of 12 clusters of four against free atoms moved by at most 0.09 eV (2%). Heaped less flat moved by at most 0.11 eV (10% of its mean size), but for one case whose new search missed the lowest heap, by 2.0 eV.", "doubts": ["Some of these results are doubtful; see the notes after them."], "energies_eV": {"heaped less flat, for the whole cluster (positive if flat is lower)": {"r²SCAN+rVV10": 1.33, "RPBE": 0.5, "PBEsol": 1.12}, "binding per atom, against lone adatoms": {"r²SCAN+rVV10": 0.27}, "binding of the last atom, against a lone adatom": {"r²SCAN+rVV10": -0.07}, "energy per atom over the bulk metal": {"r²SCAN+rVV10": 1.21, "RPBE": 1.44, "PBEsol": 1.45}, "binding per atom, against free atoms": {"r²SCAN+rVV10": 7.15, "RPBE": 6.21, "PBEsol": 7.69}}, "agreement_on_the_sign": {"heaped less flat, for the whole cluster (positive if flat is lower)": "all 3 methods agree"}, "reacted_over_the_lowest_intact_in_r²SCAN+rVV10_eV": -4.65, "structures_in_r²SCAN+rVV10": {"surface_cell_ang": [[11.4, 0.0], [-4.37, 10.52]], "flat": {"shape": "planar", "raised_atoms": 0, "distances_between_neighbours_ang": [2.31, 2.94, 3.04], "each_atom's_nearest_in_the_slab_ang": ["O 1.97, O 1.98, O 2.01", "O 1.95", "O 1.95, O 2.05"], "heights_over_the_clean_slab's_highest_atom_but_H_ang": [0.47, 1.09, 0.49], "largest_move_of_a_slab_atom_but_H_ang": 0.63, "bader_charge_e": 3.61, "atoms'_Hirshfeld_moments_muB": [1.0, 0.7, 0.0], "moment_of_the_cell_muB": 1.2, "work_function_eV": 4.52, "binding_within_the_cluster_lifted_off_and_frozen_eV": 5.84, "binding_of_that_frozen_cluster_to_the_slab_eV": 15.6, "distance_to_its_periodic_image_ang": 9.0, "atoms_from_its_middle_ang": ["W 0.91 1.58 -0.21", "W 0.55 -1.27 0.41", "W -1.47 -0.31 -0.19"], "nearest_slab_atoms_ang": ["O -3.08 -1.38 -0.42", "O -0.16 -2.86 -0.47", "O 0.73 1.42 -2.17", "O 2.84 1.93 -0.47", "O 0.43 3.51 -0.47", "O -0.65 -0.57 -2.06", "Ir -1.29 1.37 -1.93", "Ir 1.87 3.11 -1.94", "Ir 1.39 -0.51 -1.88", "Ir -1.72 -2.27 -1.83", "O -3.28 1.19 -1.78", "O 2.07 -2.37 -1.77", "Ir -4.38 -0.45 -1.80"]}, "heaped": {"shape": "planar", "raised_atoms": 1, "distances_between_neighbours_ang": [2.43, 2.44, 2.8], "each_atom's_nearest_in_the_slab_ang": ["O 2.03, O 2.03, O 2.13", "O 2.03, O 2.03, O 2.14", "O 3.93"], "heights_over_the_clean_slab's_highest_atom_but_H_ang": [0.57, 0.55, 2.55], "largest_move_of_a_slab_atom_but_H_ang": 0.71, "bader_charge_e": 2.99, "atoms'_Hirshfeld_moments_muB": [0.0, 0.0, 1.7], "moment_of_the_cell_muB": 3.2, "work_function_eV": 4.39, "binding_within_the_cluster_lifted_off_and_frozen_eV": 6.87, "binding_of_that_frozen_cluster_to_the_slab_eV": 13.24, "distance_to_its_periodic_image_ang": 9.9, "atoms_from_its_middle_ang": ["W -0.78 -1.17 -0.66", "W 0.77 1.16 -0.67", "W 0.00 0.00 1.33"], "nearest_slab_atoms_ang": ["O -0.36 -3.11 -1.04", "O -2.73 -1.52 -1.04", "O 2.73 1.52 -1.06", "O 0.35 3.11 -1.06", "O -0.68 -1.03 -2.78", "O 0.68 1.02 -2.81", "Ir 1.79 2.68 -2.49", "Ir -1.79 -2.69 -2.48", "Ir -1.30 0.86 -2.42", "Ir 1.29 -0.87 -2.42"]}, "reacted": {"shape": "planar", "distances_between_neighbours_ang": [2.67, 3.25], "each_atom's_nearest_in_the_slab_ang": ["O 1.86, O 1.96, O 1.98", "O 1.81, O 1.98, O 1.99, O 2.04", "O 1.77, O 1.88, O 2.00"], "heights_over_the_clean_slab's_highest_atom_but_H_ang": [0.6, 0.81, 0.41], "slab_bonds_parted": {"Ir–O": 6}, "largest_move_of_a_slab_atom_but_H_ang": 4.33, "bader_charge_e": 6.07, "atoms'_Hirshfeld_moments_muB": [0.5, 0.0, 0.0], "moment_of_the_cell_muB": 1.1, "work_function_eV": 5.0, "distance_to_its_periodic_image_ang": 6.8, "atoms_from_its_middle_ang": ["W -0.04 -2.29 -0.01", "W 1.21 0.06 0.20", "W -1.17 2.24 -0.20"], "nearest_slab_atoms_ang": ["O -1.86 3.85 0.07", "O 2.97 0.47 0.16", "O 0.52 -1.31 1.47", "O -0.05 1.34 1.03", "O -1.84 -2.92 -0.45", "O 0.32 -2.38 -1.95", "O -0.92 1.41 -2.00", "O 1.62 -0.31 -1.76", "Ir 0.37 3.03 -1.87", "Ir -2.98 1.34 -1.79", "Ir -0.39 -0.50 -1.84", "Ir -0.68 -4.11 -1.79", "Ir 2.62 1.42 -1.72", "Ir 2.30 -2.22 -1.70", "O -3.70 3.21 -1.76", "O -1.16 3.97 -2.90", "Ir -2.67 4.86 -1.67"]}}, "lone_adatom": {"binding_against_the_free_atom_eV": {"r²SCAN+rVV10": 6.88}, "in_r²SCAN+rVV10": {"each_atom's_nearest_in_the_slab_ang": ["O 1.78, O 1.96, O 2.03"], "heights_over_the_clean_slab's_highest_atom_but_H_ang": [0.43], "largest_move_of_a_slab_atom_but_H_ang": 1.05, "bader_charge_e": 1.9, "atoms'_Hirshfeld_moments_muB": [0.8], "moment_of_the_cell_muB": 1.6, "work_function_eV": 5.52}}, "free_atom's_unpaired_electrons": {"r²SCAN+rVV10": 6.0, "RPBE": 6.0, "PBEsol": 6.0}, "bulk_metal_cohesive_energy_eV": {"r²SCAN+rVV10": 8.35, "RPBE": 7.66, "PBEsol": 9.14}, "clean_slab_in_r²SCAN+rVV10": {"work_function_eV": 6.09}, "other_runs": "Those of the lone adatom, the clean slab and the other references are in this pair's record of two atoms, and each smaller cluster's in its own.", "notes_on_the_results": {"doubts": ["Under the lone adatom, a slab atom over 4.5 Å away moved by 0.5 Å, so its energy may include a change of the surface itself.", "Under the flat cluster, a slab atom over 4.5 Å away moved by 0.5 Å, so its energy may include a change of the surface itself.", "Under the heaped cluster, a slab atom over 4.5 Å away moved by 0.5 Å, so its energy may include a change of the surface itself.", "With 1 and 3 W a reacted structure lies lower in r²SCAN+rVV10, so the intact ones that the energies use are only metastable."]}, "run_times": ["relaxations with a learned potential, and not DFT, 4 runs (111 atoms): 1 to 22 s each on one shared H100.", "search for a cluster's structures on the learned potential PET-MAD-S v1.6.0 (111 atoms): 771 s on 8 vCPUs (Intel Xeon).", "search for a cluster's structures on the learned potential PET-OMat-S v1.0.0 (111 atoms): 635 s on 8 vCPUs (AMD EPYC).", "r²SCAN+rVV10 points of a first look at a cluster, in the DFT code, 8 runs (111 atoms): 337 to 958 s each on 16 vCPUs (AMD EPYC, AMD EPYC 9755, Intel Xeon).", "r²SCAN+rVV10 points of a first look at a cluster (first steps chosen on PET-MAD-S v1.6.0, corrected to them), in the DFT code, 4 runs (111 atoms): 169 to 1,012 s each on 16 vCPUs (AMD EPYC, AMD EPYC 9755, Intel Xeon, Intel Xeon 6975P-C).", "r²SCAN+rVV10 points of a first look at a cluster (first steps chosen on PET-OMat-S v1.0.0, corrected to them), in the DFT code, 5 runs (111 atoms): 255 to 757 s each on 16 vCPUs (AMD EPYC, AMD EPYC 9755, Intel Xeon 6975P-C).", "r²SCAN+rVV10 points that relax a cluster, in the DFT code, 2 runs (111 atoms): 518 to 760 s each on 16 vCPUs (AMD EPYC, Intel Xeon).", "r²SCAN+rVV10 points that relax a cluster (first steps chosen on PET-MAD-S v1.6.0, corrected to them), in the DFT code, 3 runs (111 atoms): 284 to 1,352 s each on 16 vCPUs (Intel Xeon).", "r²SCAN+rVV10 points that relax a cluster (first steps chosen on PET-OMat-S v1.0.0, corrected to them), in the DFT code (111 atoms): 875 s on 16 vCPUs (AMD EPYC).", "r²SCAN+rVV10 points that relax a cluster, with the search for lower states (first steps chosen on PET-MAD-S v1.6.0, corrected to them), in the DFT code, 2 runs (111 atoms): 2,525 to 2,981 s each on 32 vCPUs (AMD EPYC).", "r²SCAN+rVV10 points that relax a cluster, with the search for lower states, in the DFT code (111 atoms): 2,295 s on 32 vCPUs (AMD EPYC).", "r²SCAN+rVV10 points that relax a cluster, with the search for lower states (first steps chosen on PET-OMat-S v1.0.0, corrected to them), in the DFT code (111 atoms): 2,005 s on 32 vCPUs (AMD EPYC).", "RPBE points that relax a cluster, with the search for lower states, in the DFT code (111 atoms): 2,980 s on 32 vCPUs (Intel Xeon).", "PBEsol points that relax a cluster, with the search for lower states, in the DFT code (111 atoms): 1,051 s on 32 vCPUs (AMD EPYC).", "r²SCAN+rVV10 single points of a cluster lifted off its slab, with the search for lower states, in the DFT code, 2 runs (3 atoms): 251 to 368 s each on 8 vCPUs (AMD EPYC, Intel Xeon).", "RPBE points that relax a cluster, with the search for lower states (first steps chosen on PET-OMat-S v1.0.0, corrected to them), in the DFT code (111 atoms): 445 s on 32 vCPUs (AMD EPYC).", "PBEsol points that relax a cluster, with the search for lower states (first steps chosen on PET-OMat-S v1.0.0, corrected to them), in the DFT code (111 atoms): 613 s on 32 vCPUs (Intel Xeon)."]}